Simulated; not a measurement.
{"film": "amorphous In–Ga oxide (In:Ga = 2:1)", "defect": "one added F", "series": "Added F atoms in amorphous In–Ga oxide (In:Ga = 2:1), from site to site", "method": "Plane-wave PAW DFT in our DFT code, at the one k-point (¼, ¼, ¼) and at the film's own fixed lattice. r²SCAN found the structures, with the middle of a smooth cutoff at 330 eV in the searches and then at 540 eV. HSE06, DD-PBE0 and HISS are single points at those structures, at 510 eV. DD-PBE0 has 1/ε∞ = 0.259 of exact exchange, by the film's calculated ε∞, and HISS is a double range-separated hybrid. An even number of electrons was relaxed without spin, and then tested for a lower magnetic state in r²SCAN, but not in the hybrids. \"HSE06, relaxed\" is no single point, but has each structure converged again in HSE06. At each charge DFT relaxed starting structures about the site. Where a first round of those gave a form of the wanted sort, with an even number of electrons, a learned potential proposed more. The lowest form of that sort was taken, which needn't be the lowest in the cell. Where hops were searched, it then settled, step by step, into any lower minimum that it reaches with its charge kept, either over less than 0.2 eV or, if that minimum is no hop away, by a way no higher than its lowest hop. The film wasn't annealed about it. Only the ion F⁻ was searched, between the film's atoms or in the place of an O that it pushes out. The first starts lay within about 3.5 Å of the chosen O, and were followed wherever they relaxed to. A hop moves the defect by over 1.5 Å, or changes which anions are bonded to each other. It keeps its charge all the way, and in r²SCAN has a barrier back of at least 0.15 eV. Ways on which the charge leaves for a band weren't aimed at, and don't count. A move of under 2.5 Å counts only if the ion both loses a metal and gains one. Changing places with an O was hardly searched. A hop may only cross the void that it's in, and leaving that can take several times as much, so the lowest doesn't show how mobile it is. A hop's barrier is r²SCAN's highest saddle over the start, with no zero-point energy or correction for images. Where it has several, those within 0.1 eV of that one were tested too, and some lower ones, as where its prefactor is large. Its rate adds the waiting time over any of them that lengthens the wait by a quarter or more in some method. An untested one may still be the slowest. A rate is along that one way, and counts no time in any minimum but the start. A hop's end may fall further. A single hop may be undone, so these aren't the activation energies of diffusion. Climbing-image nudged elastic bands (NEBs) ran towards the likeliest neighbouring minima. A saddle was sought at each hump, and any that converged was relaxed down both sides, until saddles, or NEBs with no hump, joined the two ends, or a few rounds had run. The lowest hops found are given, with each sort of end in turn. Rates are from harmonic transition-state theory with quantum modes and no thermal expansion, times Skodje and Truhlar's tunnelling factor for a parabolic barrier. A prefactor is one saddle's rate divided by exp(−barrier/kT), so it includes the zero-point energy, which the barrier leaves out. Every method's rate has r²SCAN's prefactor, in which any other mode within 15 cm⁻¹ of zero counts as 15. The modes are the whole cell's, at the lower cutoff. Structures and charges are r²SCAN's. A way that was still unjoined after a few rounds of NEBs was dropped, unless those put it under every joined hop, in which case more were run. In, Ga and Zn count as bonded to O, F or N within 2.65, 2.35 and 2.5 Å, and to Cl within 0.35 more. Two anions are bonded within 2.1 Å, or 2.3 with Cl. A metal's count of O leaves out an added O₂. Its bond to O is broken or made if it passes that length by 0.15 Å on both sides.", "film's_making": "The film is modelled by 8 cubic, periodic and stoichiometric cells of 180 atoms, with no surface and no hydrogen of their own. A learned potential cooled each from a melt, at 10 K/ps from 1,900 to 700 K, at no pressure. r²SCAN relaxed the cells to zero pressure, though a cube keeps a shear stress of about 1 GPa, and aged them: it put a vacancy (neutral, and +2) or a proton at each O, or a hydride beside each metal atom, relaxed, undid that and relaxed again, and kept any form that was over 0.04 eV lower with no O–O or metal–metal bond. A wider search can still find lower ones. A sputtered or ALD film isn't made so, and its structure may differ.", "known_errors": "At 14 sites of seven such defects in two compositions, r²SCAN's search was repeated with about twice the starts and paths. Two, of F and Cl in an O's place, found lower starts and hadn't ended. Of the others' 14 lowest barriers, eight stayed within 0.05 eV, and six fell, by 3 to 23%, so a lower hop is often missed. Converged again in cells four times as large, in r²SCAN at the lower cutoff, 13 barriers moved by 0.06 eV (root mean square; 4% of their mean), and one of them by about 20%. Another, which moves 26 atoms, didn't converge there. At the same structures, 94 r²SCAN barriers, none of them O₂'s, differed in VASP by 0.05 eV (root mean square; 4% of their mean), and the oxide ion's by 9%. Against the RPA at the same structures, 131 barriers of F, Cl, N₂ and the oxide ion differed by 8% in r²SCAN, 4% in HSE06, 5% in DD-PBE0 and 14% in HISS (root mean squares, over their mean of 1.3 eV). These defects' prefactors weren't tested, and nor was the harmonic approximation.", "lab_check": "We know of no measured barrier or rate that is surely this defect's, so these values are unchecked.", "cell": {"atoms": "In48 Ga24 O108", "side_Å": 13.19, "film's_density_g/cm³": 6.44}, "site": "cell 4, site 80, an O that was chosen at random, apart from its cell's others", "charges": [{"charge": "−1", "start": {"it_is": "a fluoride ion", "its_anions": [{"atom": "F", "its_metals_(and_how_many_O_each_has)": "In at 2.21 Å (5 O), In at 2.22 Å (4 O), In at 2.65 Å (5 O)", "Bader_charge_e": -0.8}]}, "search": "21 relaxations at neighbouring places, 22 NEBs and 14 saddles, some of which may be the same", "hops": [{"hop": "F moves to another place", "its_move_Å": 3.72, "its_metals": {"kept": "none", "lost": "In3", "gained": "In2"}, "saddles_on_the_way": 2, "film's_change": {"furthest_move": "F by 3.72 Å", "move_over_0.5_Å": "1 F"}, "saddle": {"its_unstable_mode_moves_most": "F", "its_anions": [{"atom": "F", "its_metals_(and_how_many_O_each_has)": "In at 2.00 Å (5 O)", "Bader_charge_e": -0.78}], "atoms_within_3.5_Å_of_the_moving_F_xyz": "F 0.00 0.00 0.00; In 1.02 1.28 1.15; O 1.22 -1.84 -1.14; O -2.24 1.55 -0.11; O -0.32 0.79 2.63; Ga 1.80 -2.17 0.53; O 2.60 -0.42 1.15; O -0.04 0.54 -2.85; In 1.84 -0.33 -2.46; O 1.00 -2.13 2.35; O 2.66 2.00 -0.17; In -0.89 -1.08 3.05; O -0.02 3.13 1.27", "imaginary_wavenumber_cm⁻¹": 102}, "end": {"it_is": "a fluoride ion", "its_anions": [{"atom": "F", "its_metals_(and_how_many_O_each_has)": "In at 2.06 Å (5 O), In at 2.27 Å (5 O)", "Bader_charge_e": -0.78}]}, "end_over_the_start_eV": {"r²SCAN": 0.63, "HSE06": 0.6, "DD-PBE0": 0.6, "HISS": 0.54, "HSE06, relaxed": 0.61}, "barrier_eV": {"r²SCAN": 1.35, "HSE06": 1.33, "DD-PBE0": 1.33, "HISS": 1.38, "HSE06, relaxed": 1.33}, "barrier's_range_across_methods": {"eV": 0.05, "percent_of_their_mean": 4}, "repeats": [{"method": "Exact exchange with RPA correlation in our DFT code, on r²SCAN's orbitals, with a screening cutoff of 200 eV and at the same k-point and structures. The program warns of so coarse a mesh, but in one InGaZnO₄ cell a 2×2×2 one moved a level and two barriers of vacancies or H by under 0.01 eV (about 1% of a barrier).", "barrier_eV": 1.32}], "zero-point_change_eV": -0.01, "rates": {"100 °C": {"prefactor_THz": 6.1, "log10_of_the_rate_per_second": {"r²SCAN": -5.4, "HSE06": -5.2, "DD-PBE0": -5.2, "HISS": -5.9, "HSE06, relaxed": -5.2}, "range_in_decades": 0.7}, "250 °C": {"prefactor_THz": 6.2, "log10_of_the_rate_per_second": {"r²SCAN": -0.2, "HSE06": 0.0, "DD-PBE0": 0.0, "HISS": -0.5, "HSE06, relaxed": -0.1}, "range_in_decades": 0.5}, "400 °C": {"prefactor_THz": 6.3, "log10_of_the_rate_per_second": {"r²SCAN": 2.7, "HSE06": 2.9, "DD-PBE0": 2.8, "HISS": 2.5, "HSE06, relaxed": 2.8}, "range_in_decades": 0.4}}}, {"hop": "F moves to another place", "its_move_Å": 4.41, "its_metals": {"kept": "none", "lost": "In3", "gained": "InGa2"}, "saddles_on_the_way": 1, "film's_change": {"furthest_move": "F by 4.41 Å", "move_over_0.5_Å": "1 F"}, "saddle": {"its_unstable_mode_moves_most": "F", "its_anions": [{"atom": "F", "its_metals_(and_how_many_O_each_has)": "Ga at 1.96 Å (4 O), In at 2.13 Å (4 O), In at 2.39 Å (6 O)", "Bader_charge_e": -0.8}], "atoms_within_3.5_Å_of_the_moving_F_xyz": "F 0.00 0.00 0.00; Ga 0.69 -1.18 1.40; In 0.27 0.94 -1.90; O -0.93 2.06 -0.66; In -2.12 0.71 0.84; O 1.25 -2.03 -0.11; O -0.62 -0.08 2.32; O -0.67 -0.75 -2.61; O 2.21 -0.52 2.17; In 0.58 -2.37 -2.07; O -3.10 -0.92 -0.36", "imaginary_wavenumber_cm⁻¹": 127}, "end": {"it_is": "a fluoride ion", "its_anions": [{"atom": "F", "its_metals_(and_how_many_O_each_has)": "Ga at 1.98 Å (4 O), Ga at 2.10 Å (5 O), In at 2.64 Å (6 O)", "Bader_charge_e": -0.81}]}, "end_over_the_start_eV": {"r²SCAN": 0.4, "HSE06": 0.49, "DD-PBE0": 0.5, "HISS": 0.63, "HSE06, relaxed": 0.49}, "barrier_eV": {"r²SCAN": 1.62, "HSE06": 1.64, "DD-PBE0": 1.64, "HISS": 1.67, "HSE06, relaxed": 1.65}, "barrier's_range_across_methods": {"eV": 0.05, "percent_of_their_mean": 3}, "zero-point_change_eV": 0.02, "rates": {"100 °C": {"prefactor_THz": 0.18, "log10_of_the_rate_per_second": {"r²SCAN": -10.6, "HSE06": -10.9, "DD-PBE0": -10.9, "HISS": -11.3, "HSE06, relaxed": -11.0}, "range_in_decades": 0.6}, "250 °C": {"prefactor_THz": 0.19, "log10_of_the_rate_per_second": {"r²SCAN": -4.3, "HSE06": -4.5, "DD-PBE0": -4.5, "HISS": -4.8, "HSE06, relaxed": -4.6}, "range_in_decades": 0.5}, "400 °C": {"prefactor_THz": 0.2, "log10_of_the_rate_per_second": {"r²SCAN": -0.8, "HSE06": -1.0, "DD-PBE0": -1.0, "HISS": -1.2, "HSE06, relaxed": -1.0}, "range_in_decades": 0.4}}}], "barriers_of_the_other_hops_that_were_found,_in_r²SCAN_at_the_lower_cutoff_eV": [1.74, 2.27, 2.57]}], "note_on_the_runs": "A run of rough relaxations has up to four, with the time of all and the steps of the longest.", "run_times": ["rough r²SCAN relaxations of a search, in our DFT code, 6 runs (181 atoms): 358 to 1,187 s each on 4 vCPUs (AMD EPYC, Intel Xeon).", "rough r²SCAN bands, with their saddles and descents, in our DFT code, 22 runs (181 atoms): 618 to 6,146 s each on 4 vCPUs (AMD EPYC, Intel Xeon).", "r²SCAN saddle search and single point, in our DFT code, 2 runs (181 atoms): 234 s each on 8 vCPUs (AMD EPYC).", "single points in HSE06, DD-PBE0, HISS, with the search for lower states, in our DFT code, 4 runs (181 atoms): 40 to 44 s each on one H100.", "HSE06 saddle search and single point, in our DFT code, 2 runs (181 atoms): 31 to 43 s each on one H100.", "r²SCAN relaxation and single point, in our DFT code, 2 runs (181 atoms): 195 to 460 s each on 8 vCPUs (AMD EPYC, Intel Xeon).", "HSE06 relaxation and single point, in our DFT code, 2 runs (181 atoms): 24 to 29 s each on one H100.", "the whole cell's rough r²SCAN force constants, by finite differences, in our DFT code, 3 runs (181 atoms): 232 to 234 s each on one H100.", "single point with r²SCAN, then the RPA, in our DFT code, 2 runs (181 atoms): 327 to 332 s each on one H100."]}